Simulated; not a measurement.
{"formula": "Sr6Mg2N", "space_group": "Fm-3m", "property": "plasma frequency and Fermi velocity", "method": {"name": "r²SCAN", "program": "The DFT code and BoltzTraP2 26.3.1", "known_error": "In our tests on 28 metals, its plasma frequencies missed the measured ones by 13% in the median and were mostly too high, most of all in the magnets Fe and FeSn, at 1.7 and 2.6 times the measured."}, "notes": ["BoltzTraP2 interpolated the bands from 35 irreducible k-points. The sums over the Fermi surface are at 300 K, without spin–orbit coupling. The plasma frequency is Drude's, unscreened. All electrons are taken to have one mean free path λ, which isn't calculated. Correlations that make electrons heavier are left out.", "These are the figures of the magnetic order that is given, and can change much with that order."], "caution": "The crystal's structure or ground state is in some doubt; see the notes after the results.", "structure": {"cell": {"a": 11.061}, "sites": [["Sr", "24e", 0.2351, 0, 0], ["Mg", "8c", 0.25, 0.25, 0.25], ["N", "4a", 0, 0, 0]], "relaxed_in": "r²SCAN", "starting_structure": "a guess, made by putting other elements into another crystal's structure, and relaxing or resizing it with learned potentials"}, "values": {"plasma_frequency_eV": 2.93, "rms_fermi_velocity_1e5_m_per_s": 3.94, "resistivity_times_mean_free_path_1e-16_ohm_m2": 24.5, "spin_polarisation_of_current_percent": -18}, "ground_state": {"method": "r²SCAN", "program": "dft", "energy_above_hull_meV_per_atom": 7, "magnetic_order": "ferromagnetic"}, "notes_on_the_results": {"notes": ["The mean plasma frequency is 1.87 eV for the majority spin and 2.25 eV for the minority spin, which add in squares. In these sums the two spins have 0.45 and 0.35 states per eV and atom, with root-mean-square velocities of 3.36 and 4.56 × 10⁵ m/s. With one relaxation time, the current's spin polarisation is 18%, in favour of the minority spin.", "The remaining notes are on the crystal's structure and ground state.", "DFT often gives a metal weak moments that the real one lacks, so this one's may not be real."]}, "run_times": {"this_property": ["r²SCAN single point with band energies, 3 runs (9 atoms, 7×7×7 k-mesh, spin-polarised): from 12 s (bands at 16 k-points) to 27 s (bands at 320 k-points) on 16 vCPUs (AMD EPYC), summing to 52 s.", "BoltzTraP2, band interpolation and Boltzmann transport, 2 runs (9 atoms, 13 bands): 4 s (35 irreducible k-points) and 5 s (16 irreducible k-points) on 4 vCPUs.", "Together these used 14 vCPU-minutes."]}}